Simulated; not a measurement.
{"subject": "Diffusion of N along the Σ5 (210)[001] symmetric tilt boundary of Cu (fcc)", "series": ["Solutes and the host's own atoms diffusing along the Σ5 (210)[001] symmetric tilt boundary of Cu (fcc), in which the moving element changes", "Diffusion of N along grain boundaries of Cu (fcc), in which the boundary changes", "Diffusion of N along the Σ5 (210)[001] symmetric tilt boundary of metals, in which the host changes"], "method": "Plane-wave PAW r²SCAN, at a cutoff of 510 eV, with no spin–orbit coupling, zero-point energy, tunnelling or entropy. The periodic cell has 180 sites and one defect, 8.8 Å from its images. Its size is fixed, as are the atoms at its second boundary, 12.3 Å away. The perfect crystal's cell has 108 sites, and meshes that are about as dense. A learned potential proposed the defect's forms and the hops between them, some of several atoms at once, within about 4.5 Å of the boundary. An optimiser of ours then relaxed on r²SCAN's forces the forms that might be lowest, and the forms and saddles of the lowest routes, aiming at 0.03 eV/Å, on 4 k-points and with a Gaussian smearing of 0.25 eV. Those runs had no spin. Hops in which atoms pass from site to site in a ring round the cell were left out. Each relaxed hop was traced from end to end, in steps that move no atom by more than about 1 Å, so a short one may have no points but its ends and its top. No frequencies were calculated. Each energy is a single point on 27 k-points, with a search for lower electronic states, extrapolated from a smearing of 0.15 eV. There the program solves a few k-points and interpolates to the rest, and the search's trials take a coarser mesh. The other methods are such single points on r²SCAN's deciding structures, on 27 k-points, scaled to their own volume of Cu: PBEsol (480 eV, lengths × 0.9964) and RPBE (480 eV, lengths × 1.0269). Lengths, charges and moments are r²SCAN's. A route is a chain of hops that carries N on without end, at least partly along the named direction, and its migration barrier is its highest point over that defect's lowest form. Each activation energy counts from the lowest state in its own cell, so where the boundary binds the mover it can have a higher one than the crystal and still carry more. An activation energy adds the cost of forming that defect from the lowest state of N in the same cell, with the host's atoms taken from or given to the perfect crystal. N was made to travel only as an interstitial.", "known_errors": "In random cases without a gap, a second search, twice as hard and on another potential, changed the easiest direction's value by 0.03 eV on average (2% of the mean value), and by over 0.1 eV in 4 of 32, and the other direction's by 0.02 eV on average (1% of the mean value), and by over 0.1 eV in 3 of 32. In tests, mostly of metals' grain boundaries, a new search in a cell of about twice the area changed the easiest direction's value by 0.15 eV on average (8% of the mean value), and by over 0.1 eV in 7 of 12, and the other direction's by 0.13 eV on average (6% of the mean value), and by over 0.1 eV in 3 of 11. One ordered boundary or interface at 0 K isn't a real one, which is more disordered and has many routes.", "lab_check": "This sort missed its lab check, of activation energies in metals. Differences between guests in one metal were off by 0.41 eV, or 148% of their measured size. Differences between metals' self-diffusion were off by 0.50 eV, or 54% of their measured size. Most guests' measurements are of the triple product, which includes segregation, and were compared with the route's top over the guest in the perfect crystal. The median of three of our higher-energy boundaries stood for a polycrystal. Each was taken in its easiest direction, though a real polycrystal needs the harder ones too.", "clean_boundary": {"method": "r²SCAN", "crystal": "fcc", "sigma": 5, "disorientation_deg": 36.87, "energy_J_m2": 0.999, "excess_volume_A": 0.35, "work_of_separation_J_m2": 2.86, "roomiest_hole_radius_A": 2.02, "roomiest_hole_radius_in_the_bulk_A": 1.79, "repeat_in_coincidence_cells": 1, "found_by": "A search of 1,082 trials on interatomic potentials, ranked by the learned PET-MAD, varied the grains' slide, the boundary's number of atoms and its repeat, at the crystal's composition. r²SCAN relaxed the lowest candidates, and this is the lowest of those that ended soundly, or the simplest that ties with it."}, "in_the_perfect_crystal": [{"defect": "N on a site", "searched": {"PET-MAD": {"starts": 5, "forms": 1}, "r²SCAN": {"forms": 1}}, "forms": [{"form": "A", "N": {"neighbours_A": {"Cu": [1.88, 1.89, 1.89, 1.89, 1.98]}, "next_atom_beyond_those_A": 3.03, "Voronoi_volume_A3": 9.6, "from_the_nearest_Cu_site_A": 1.63, "Bader_charge_e": -1.16}, "over_the_lowest_form_eV": {"r²SCAN": 0.0}}], "lowest_form_over_the_lowest_state_of_N_here_eV": {"r²SCAN": 0.8, "PBEsol": 0.87, "RPBE": 0.69}}, {"defect": "N as an interstitial", "searched": {"PET-MAD": {"starts": 23, "forms": 2, "paths": 8}, "r²SCAN": {"forms": 2, "paths": 1, "further_tops_looked_at": 3}}, "forms": [{"form": "A", "N": {"neighbours_A": {"Cu": [1.91, 1.91, 1.91, 1.91, 1.91, 1.92]}, "next_atom_beyond_those_A": 3.14, "Voronoi_volume_A3": 7.0, "Bader_charge_e": -1.26}, "over_the_lowest_form_eV": {"r²SCAN": 0.0}}, {"form": "B", "N": {"neighbours_A": {"Cu": [1.81, 1.81, 1.81, 1.82]}, "next_atom_beyond_those_A": 2.98, "Voronoi_volume_A3": 8.7, "Bader_charge_e": -1.09}, "over_the_lowest_form_eV": {"r²SCAN": 1.08}}], "lowest_form_over_the_lowest_state_of_N_here_eV": {"r²SCAN": 0.0, "PBEsol": 0.0, "RPBE": 0.0}, "main_hops": [{"hop": 1, "between_forms": ["A", "B"], "atoms_that_move_A": [["N", 1.55]], "N_at_the_top": {"neighbours_A": {"Cu": [1.81, 1.81, 1.81, 1.82]}, "next_atom_beyond_those_A": 2.98, "Voronoi_volume_A3": 8.7, "Bader_charge_e": -1.09}, "top": "Its higher end, as no barrier was found between the two.", "top_over_its_two_ends_eV": {"r²SCAN": [1.08, 0.0]}, "top_over_the_lowest_form_eV": {"r²SCAN": 1.08}}], "lowest_route_in_any_direction": {"hops_in_a_repeat": 2, "repeat_A": 2.53, "highest_hop": 1, "migration_barrier_eV": {"r²SCAN": 1.08, "PBEsol": 1.08, "RPBE": 0.86}}}], "at_the_boundary": [{"defect": "N on a site", "searched": {"PET-MAD": {"starts": 22, "forms": 7}, "r²SCAN": {"forms": 2}}, "forms": [{"form": "A", "N": {"height_A": 1.55, "neighbours_A": {"Cu": [2.0, 2.01, 2.08, 2.1, 2.15, 2.25, 2.32]}, "next_atom_beyond_those_A": 2.91, "Voronoi_volume_A3": 8.8, "from_the_nearest_Cu_site_A": 0.45, "Bader_charge_e": -1.18}, "over_the_lowest_form_eV": {"r²SCAN": 0.0}}], "lowest_form_over_the_lowest_state_of_N_here_eV": {"r²SCAN": 0.42, "PBEsol": 0.36, "RPBE": 0.41}}, {"defect": "N as an interstitial", "searched": {"PET-MAD": {"starts": 80, "forms": 10, "paths": 125}, "r²SCAN": {"forms": 4, "paths": 5, "further_tops_looked_at": 9}}, "forms": [{"form": "A", "N": {"height_A": 0.0, "neighbours_A": {"Cu": [1.94, 1.94, 1.95, 1.95, 1.98, 1.98]}, "next_atom_beyond_those_A": 3.24, "Voronoi_volume_A3": 7.9, "Bader_charge_e": -1.24}, "over_the_lowest_form_eV": {"r²SCAN": 0.0}}, {"form": "B", "N": {"height_A": 0.0, "neighbours_A": {"Cu": [1.92, 1.92, 1.93, 1.95, 1.95]}, "next_atom_beyond_those_A": 2.84, "Voronoi_volume_A3": 8.9, "Bader_charge_e": -1.15}, "over_the_lowest_form_eV": {"r²SCAN": 0.12}}, {"form": "C", "N": {"height_A": 0.0, "neighbours_A": {"Cu": [1.92, 1.92, 1.92, 1.94, 1.95]}, "next_atom_beyond_those_A": 2.86, "Voronoi_volume_A3": 8.9, "Bader_charge_e": -1.15}, "over_the_lowest_form_eV": {"r²SCAN": 0.13}}, {"form": "D", "N": {"height_A": 0.0, "neighbours_A": {"Cu": [2.03, 2.08, 2.09, 2.12, 2.12, 2.12, 2.13]}, "next_atom_beyond_those_A": 2.92, "Voronoi_volume_A3": 8.5, "Bader_charge_e": -1.19}, "over_the_lowest_form_eV": {"r²SCAN": 0.13}}], "lowest_form_over_the_lowest_state_of_N_here_eV": {"r²SCAN": 0.0, "PBEsol": 0.0, "RPBE": 0.0}, "main_hops": [{"hop": 1, "between_forms": ["D", "B"], "atoms_that_move_A": [["N", 1.11]], "N_at_the_top": {"height_A": 0.0, "neighbours_A": {"Cu": [1.96, 1.96, 1.99, 1.99]}, "next_atom_beyond_those_A": 2.23, "Voronoi_volume_A3": 8.7, "Bader_charge_e": -1.16}, "top_over_its_two_ends_eV": {"r²SCAN": [0.12, 0.13]}, "top_over_the_lowest_form_eV": {"r²SCAN": 0.24}}, {"hop": 2, "between_forms": ["D", "C"], "atoms_that_move_A": [["N", 1.1]], "N_at_the_top": {"height_A": 0.0, "neighbours_A": {"Cu": [1.96, 1.96, 1.99, 1.99, 2.22, 2.31]}, "next_atom_beyond_those_A": 2.62, "Voronoi_volume_A3": 8.7, "Bader_charge_e": -1.16}, "top_over_its_two_ends_eV": {"r²SCAN": [0.12, 0.12]}, "top_over_the_lowest_form_eV": {"r²SCAN": 0.25}}, {"hop": 3, "between_forms": ["C", "B"], "atoms_that_move_A": [["N", 1.95]], "N_at_the_top": {"height_A": 0.29, "neighbours_A": {"Cu": [1.86, 1.86, 1.92, 1.98]}, "next_atom_beyond_those_A": 2.27, "Voronoi_volume_A3": 9.0, "Bader_charge_e": -1.15}, "top_over_its_two_ends_eV": {"r²SCAN": [0.33, 0.35]}, "top_over_the_lowest_form_eV": {"r²SCAN": 0.46}}, {"hop": 4, "between_forms": ["A", "B"], "atoms_that_move_A": [["N", 1.66]], "N_at_the_top": {"height_A": 0.01, "neighbours_A": {"Cu": [1.89, 1.89, 1.95, 2.06]}, "next_atom_beyond_those_A": 2.54, "Voronoi_volume_A3": 9.1, "Bader_charge_e": -1.13}, "top_over_its_two_ends_eV": {"r²SCAN": [0.58, 0.47]}, "top_over_the_lowest_form_eV": {"r²SCAN": 0.58}}, {"hop": 5, "between_forms": ["A", "D"], "atoms_that_move_A": [["N", 2.53]], "N_at_the_top": {"height_A": 0.78, "neighbours_A": {"Cu": [1.89, 1.91, 1.97, 2.05, 2.07, 2.31]}, "next_atom_beyond_those_A": 2.65, "Voronoi_volume_A3": 8.7, "Bader_charge_e": -1.17}, "top_over_its_two_ends_eV": {"r²SCAN": [0.7, 0.57]}, "top_over_the_lowest_form_eV": {"r²SCAN": 0.7}}], "lowest_route_along_[001]": {"hops_in_a_repeat": 3, "repeat_A": {"[001]": 3.58, "[1-20]": 0.0}, "highest_hop": 3, "migration_barrier_eV": {"r²SCAN": 0.46, "PBEsol": 0.44, "RPBE": 0.39}}, "lowest_route_along_[1-20]": {"hops_in_a_repeat": 3, "repeat_A": {"[001]": 1.79, "[1-20]": 4.0}, "highest_hop": 5, "migration_barrier_eV": {"r²SCAN": 0.7, "PBEsol": 0.67, "RPBE": 0.63}}}], "result": {"in the perfect crystal": {"carried_in_r²SCAN_by": "N as an interstitial", "activation_energy_eV": {"r²SCAN": 1.08, "PBEsol": 1.08, "RPBE": 0.86}}, "along [001]": {"carried_in_r²SCAN_by": "N as an interstitial", "activation_energy_eV": {"r²SCAN": 0.46, "PBEsol": 0.44, "RPBE": 0.39}}, "along [1-20]": {"carried_in_r²SCAN_by": "N as an interstitial", "activation_energy_eV": {"r²SCAN": 0.7, "PBEsol": 0.67, "RPBE": 0.63}}, "segregation_energy_eV_negative_if_bound": {"r²SCAN": -0.78, "PBEsol": -0.75, "RPBE": -0.62}, "easiest_top_over_the_lowest_state_in_the_perfect_crystal_eV": {"r²SCAN": -0.31, "PBEsol": -0.31, "RPBE": -0.22}, "easiest_direction_less_the_perfect_crystal_eV": {"r²SCAN": -0.62, "PBEsol": -0.64, "RPBE": -0.47}, "agreement": "The methods agree on the sign. In r²SCAN, PBEsol and RPBE the activation energy is lower along the boundary. They span 0.17 eV, or 27% of the largest.", "with_the_segregation_energy_counted": {"about": "That difference plus the segregation energy is the change in the activation energy of the flux of N, while it's dilute and in equilibrium with the perfect crystal. A strongly bound one soon fills its sites, and then gains less.", "easiest_direction_less_the_perfect_crystal_eV": {"r²SCAN": -1.39, "PBEsol": -1.39, "RPBE": -1.08}, "agreement": "The methods agree on the sign. In r²SCAN, PBEsol and RPBE that flux has a lower activation energy along the boundary. They span 0.31 eV, or 22% of the largest."}, "log10_rates": {"about": "The common logarithm of (kT/h) exp(−E/kT), per second, with that activation energy as E. The prefactor is assumed, and entropies and correlation are left out, so it may be off by a few powers of ten.", "at_100_C": {"easiest direction": {"r²SCAN": 6.7, "PBEsol": 6.9, "RPBE": 7.6, "spread": 0.9}, "perfect crystal": {"r²SCAN": -1.7, "PBEsol": -1.7, "RPBE": 1.3, "spread": 3.0}}, "at_400_C": {"easiest direction": {"r²SCAN": 9.7, "PBEsol": 9.9, "RPBE": 10.2, "spread": 0.5}, "perfect crystal": {"r²SCAN": 5.1, "PBEsol": 5.1, "RPBE": 6.7, "spread": 1.6}}}}, "structures": {"of": "N as an interstitial, at the boundary, relaxed in r²SCAN", "cell_A": [[10.727, 0.0, 0.0], [3.5757, 7.9954, 0.0], [0.0, 0.0, 24.6857]], "boundary_at_z_A": 12.34, "symbols": "Cu Cu Cu Cu Cu Cu Cu Cu Cu Cu Cu Cu Cu Cu Cu Cu Cu Cu Cu Cu Cu Cu Cu Cu Cu Cu Cu Cu Cu Cu Cu Cu Cu Cu Cu Cu Cu Cu Cu Cu Cu Cu Cu Cu Cu Cu Cu Cu Cu Cu Cu Cu Cu Cu Cu Cu Cu Cu Cu Cu Cu Cu Cu Cu Cu Cu Cu Cu Cu Cu Cu Cu Cu Cu Cu Cu Cu Cu Cu Cu Cu Cu Cu Cu Cu Cu Cu Cu Cu Cu Cu Cu Cu Cu Cu Cu Cu Cu Cu Cu Cu Cu Cu Cu Cu Cu Cu Cu Cu Cu Cu Cu Cu Cu Cu Cu Cu Cu Cu Cu Cu Cu Cu Cu Cu Cu Cu Cu Cu Cu Cu Cu Cu Cu Cu Cu Cu Cu Cu Cu Cu Cu Cu Cu Cu Cu Cu Cu Cu Cu Cu Cu Cu Cu Cu Cu Cu Cu Cu Cu Cu Cu Cu Cu Cu Cu Cu Cu Cu Cu Cu Cu Cu Cu Cu Cu Cu Cu Cu Cu N", "lowest_form_A": [[-0.89, 3.9, 0.0], [0.89, 2.36, 1.13], [2.68, 0.77, 1.67], [2.68, 0.77, 23.01], [0.89, 2.36, 23.55], [2.68, 3.9, 0.0], [4.47, 2.36, 1.13], [6.26, 0.77, 1.67], [6.26, 0.77, 23.01], [4.47, 2.36, 23.55], [0.89, 7.9, 0.0], [2.68, 6.36, 1.13], [4.47, 4.77, 1.67], [4.47, 4.77, 23.01], [2.68, 6.36, 23.55], [6.26, 3.9, 0.0], [8.04, 2.36, 1.13], [9.83, 0.77, 1.67], [9.83, 0.77, 23.01], [8.04, 2.36, 23.55], [4.47, 7.9, 0.0], [6.26, 6.36, 1.13], [8.04, 4.77, 1.67], [8.04, 4.77, 23.01], [6.26, 6.36, 23.55], [8.04, 7.9, 0.0], [9.83, 6.36, 1.13], [11.62, 4.77, 1.67], [11.62, 4.77, 23.01], [9.83, 6.36, 23.55], [-0.89, 3.21, 2.56], [0.89, 1.57, 3.4], [0.89, 3.98, 4.15], [-0.9, 2.38, 4.95], [0.89, 0.78, 5.76], [0.89, 3.18, 6.54], [2.68, 1.58, 7.35], [0.89, -0.03, 8.16], [0.88, 2.39, 8.92], [2.65, 0.76, 9.74], [-0.89, 3.19, 10.64], [0.87, 1.59, 11.2], [2.53, -0.01, 12.35], [0.86, 1.59, 13.48], [-0.9, 3.19, 14.04], [2.65, 0.77, 14.95], [0.88, 2.39, 15.76], [0.89, -0.03, 16.53], [2.68, 1.58, 17.34], [0.89, 3.18, 18.14], [0.89, 0.78, 18.92], [-0.9, 2.38, 19.73], [0.89, 3.98, 20.54], [0.89, 1.56, 21.29], [-0.89, 3.21, 22.13], [2.68, 3.21, 2.56], [4.47, 1.57, 3.4], [4.47, 3.98, 4.15], [2.68, 2.38, 4.95], [4.47, 0.78, 5.77], [4.47, 3.18, 6.54], [6.26, 1.58, 7.35], [4.46, -0.02, 8.17], [4.47, 2.4, 8.91], [6.28, 0.78, 9.74], [2.64, 3.2, 10.63], [4.46, 1.69, 11.17], [6.41, -0.0, 12.34], [4.47, 1.68, 13.53], [2.65, 3.19, 14.05], [6.28, 0.77, 14.95], [4.47, 2.4, 15.78], [4.47, -0.02, 16.51], [6.26, 1.58, 17.34], [4.47, 3.18, 18.15], [4.47, 0.78, 18.92], [2.68, 2.38, 19.73], [4.47, 3.98, 20.54], [4.47, 1.56, 21.29], [2.68, 3.2, 22.13], [0.89, 7.2, 2.56], [2.68, 5.56, 3.4], [2.68, 7.98, 4.15], [0.89, 6.38, 4.96], [2.68, 4.78, 5.77], [2.68, 7.17, 6.54], [4.47, 5.56, 7.36], [2.67, 3.97, 8.16], [2.68, 6.38, 8.92], [4.46, 4.73, 9.77], [0.92, 7.18, 10.62], [2.67, 5.58, 11.21], [4.46, 4.06, 12.34], [2.67, 5.58, 13.48], [0.92, 7.18, 14.06], [4.46, 4.73, 14.92], [2.68, 6.38, 15.76], [2.67, 3.97, 16.53], [4.47, 5.56, 17.32], [2.68, 7.17, 18.14], [2.68, 4.77, 18.92], [0.89, 6.38, 19.73], [2.68, 7.98, 20.54], [2.68, 5.56, 21.29], [0.89, 7.2, 22.13], [6.26, 3.21, 2.56], [8.04, 1.57, 3.4], [8.04, 3.98, 4.15], [6.26, 2.38, 4.96], [8.05, 0.78, 5.77], [8.04, 3.18, 6.54], [9.83, 1.58, 7.35], [8.05, -0.02, 8.15], [8.05, 2.4, 8.92], [9.83, 0.76, 9.74], [6.29, 3.2, 10.64], [8.07, 1.59, 11.2], [9.83, 0.03, 12.34], [8.07, 1.6, 13.48], [6.29, 3.2, 14.05], [9.83, 0.76, 14.94], [8.05, 2.4, 15.76], [8.05, -0.03, 16.53], [9.83, 1.58, 17.34], [8.05, 3.18, 18.14], [8.05, 0.78, 18.92], [6.26, 2.38, 19.73], [8.04, 3.98, 20.54], [8.04, 1.56, 21.29], [6.26, 3.2, 22.13], [4.47, 7.2, 2.56], [6.26, 5.56, 3.4], [6.26, 7.98, 4.15], [4.47, 6.38, 4.96], [6.26, 4.78, 5.77], [6.26, 7.18, 6.55], [8.04, 5.57, 7.36], [6.26, 3.97, 8.16], [6.25, 6.38, 8.93], [8.05, 4.76, 9.77], [4.44, 7.17, 10.63], [6.23, 5.57, 11.2], [8.06, 4.05, 12.34], [6.23, 5.57, 13.48], [4.43, 7.17, 14.06], [8.05, 4.76, 14.92], [6.25, 6.39, 15.75], [6.26, 3.98, 16.52], [8.05, 5.58, 17.32], [6.26, 7.18, 18.14], [6.26, 4.78, 18.91], [4.47, 6.38, 19.72], [6.26, 7.98, 20.54], [6.26, 5.56, 21.29], [4.47, 7.2, 22.12], [8.04, 7.2, 2.56], [9.83, 5.56, 3.4], [9.83, 7.98, 4.15], [8.04, 6.38, 4.96], [9.83, 4.78, 5.77], [9.83, 7.18, 6.54], [11.62, 5.57, 7.35], [9.83, 3.98, 8.16], [9.83, 6.4, 8.93], [11.62, 4.76, 9.75], [8.04, 7.17, 10.62], [9.86, 5.58, 11.2], [11.61, 4.03, 12.34], [9.87, 5.57, 13.48], [8.05, 7.16, 14.07], [11.62, 4.75, 14.94], [9.84, 6.4, 15.76], [9.83, 3.97, 16.52], [11.62, 5.57, 17.33], [9.83, 7.18, 18.14], [9.83, 4.78, 18.92], [8.04, 6.38, 19.72], [9.83, 7.98, 20.54], [9.83, 5.56, 21.29], [8.04, 7.2, 22.13], [8.04, 8.14, 12.34]], "top_of_the_easiest_route_A": [[-0.89, 3.9, 0.0], [0.89, 2.36, 1.13], [2.68, 0.77, 1.67], [2.68, 0.77, 23.01], [0.89, 2.36, 23.55], [2.68, 3.9, 0.0], [4.47, 2.36, 1.13], [6.26, 0.77, 1.67], [6.26, 0.77, 23.01], [4.47, 2.36, 23.55], [0.89, 7.9, 0.0], [2.68, 6.36, 1.13], [4.47, 4.77, 1.67], [4.47, 4.77, 23.01], [2.68, 6.36, 23.55], [6.26, 3.9, 0.0], [8.04, 2.36, 1.13], [9.83, 0.77, 1.67], [9.83, 0.77, 23.01], [8.04, 2.36, 23.55], [4.47, 7.9, 0.0], [6.26, 6.36, 1.13], [8.04, 4.77, 1.67], [8.04, 4.77, 23.01], [6.26, 6.36, 23.55], [8.04, 7.9, 0.0], [9.83, 6.36, 1.13], [11.62, 4.77, 1.67], [11.62, 4.77, 23.01], [9.83, 6.36, 23.55], [-0.9, 3.21, 2.56], [0.89, 1.58, 3.4], [0.89, 3.99, 4.16], [-0.9, 2.4, 4.96], [0.88, 0.8, 5.77], [0.88, 3.2, 6.56], [2.66, 1.61, 7.36], [0.88, 0.02, 8.17], [0.86, 2.44, 8.95], [2.65, 0.85, 9.77], [-0.93, 3.28, 10.61], [0.83, 1.61, 11.24], [2.73, -0.05, 12.36], [0.93, 1.3, 13.57], [-0.74, 3.18, 13.85], [2.72, 0.71, 15.0], [0.89, 2.36, 15.76], [0.91, -0.06, 16.53], [2.69, 1.55, 17.35], [0.9, 3.15, 18.14], [0.9, 0.75, 18.92], [-0.89, 2.36, 19.73], [0.9, 3.96, 20.53], [0.9, 1.56, 21.29], [-0.89, 3.2, 22.13], [2.68, 3.21, 2.56], [4.47, 1.58, 3.4], [4.46, 3.99, 4.16], [2.67, 2.4, 4.96], [4.46, 0.8, 5.77], [4.46, 3.2, 6.56], [6.25, 1.6, 7.38], [4.44, 0.02, 8.16], [4.45, 2.42, 8.95], [6.25, 0.78, 9.79], [2.62, 3.28, 10.73], [4.44, 1.66, 11.22], [6.2, 0.11, 12.35], [4.45, 1.59, 13.5], [2.62, 3.18, 13.94], [6.27, 0.73, 14.91], [4.47, 2.35, 15.77], [4.49, -0.06, 16.55], [6.28, 1.54, 17.32], [4.48, 3.15, 18.14], [4.48, 0.76, 18.92], [2.69, 2.37, 19.73], [4.48, 3.97, 20.53], [4.47, 1.56, 21.29], [2.68, 3.2, 22.13], [0.89, 7.21, 2.56], [2.68, 5.57, 3.4], [2.67, 7.99, 4.15], [0.89, 6.4, 4.96], [2.67, 4.8, 5.78], [2.67, 7.2, 6.55], [4.46, 5.6, 7.36], [2.66, 4.0, 8.2], [2.68, 6.42, 8.91], [4.48, 4.77, 9.77], [0.87, 7.18, 10.75], [2.78, 5.71, 11.19], [4.52, 4.06, 12.34], [2.75, 5.63, 13.49], [0.87, 7.15, 13.96], [4.48, 4.65, 14.91], [2.69, 6.34, 15.78], [2.68, 3.93, 16.49], [4.48, 5.53, 17.32], [2.69, 7.14, 18.14], [2.69, 4.75, 18.9], [0.9, 6.36, 19.73], [2.68, 7.96, 20.54], [2.69, 5.55, 21.29], [0.9, 7.2, 22.13], [6.26, 3.21, 2.56], [8.04, 1.58, 3.4], [8.04, 4.0, 4.15], [6.25, 2.4, 4.97], [8.04, 0.8, 5.79], [8.04, 3.2, 6.55], [9.82, 1.6, 7.37], [8.03, -0.01, 8.2], [8.04, 2.41, 8.94], [9.82, 0.76, 9.78], [6.26, 3.2, 10.65], [8.06, 1.62, 11.21], [9.84, 0.0, 12.36], [8.09, 1.59, 13.48], [6.27, 3.13, 14.02], [9.82, 0.68, 14.94], [8.09, 2.34, 15.75], [8.04, -0.07, 16.51], [9.84, 1.53, 17.33], [8.06, 3.14, 18.13], [8.05, 0.75, 18.92], [6.27, 2.36, 19.72], [8.05, 3.96, 20.53], [8.05, 1.55, 21.29], [6.26, 3.2, 22.13], [4.46, 7.21, 2.56], [6.25, 5.57, 3.4], [6.25, 8.0, 4.15], [4.46, 6.4, 4.96], [6.24, 4.8, 5.77], [6.24, 7.21, 6.54], [8.02, 5.61, 7.35], [6.24, 3.99, 8.16], [6.24, 6.42, 8.92], [8.0, 4.79, 9.74], [4.52, 7.25, 10.61], [6.26, 5.62, 11.22], [8.03, 4.02, 12.33], [6.31, 5.53, 13.49], [4.54, 7.05, 14.14], [8.09, 4.66, 14.91], [6.3, 6.31, 15.79], [6.28, 3.92, 16.51], [8.06, 5.52, 17.33], [6.27, 7.15, 18.14], [6.27, 4.75, 18.91], [4.48, 6.36, 19.72], [6.26, 7.96, 20.54], [6.26, 5.55, 21.29], [4.47, 7.2, 22.13], [8.04, 7.21, 2.56], [9.83, 5.57, 3.4], [9.83, 7.99, 4.15], [8.04, 6.4, 4.96], [9.82, 4.8, 5.77], [9.82, 7.2, 6.54], [11.61, 5.61, 7.35], [9.82, 4.02, 8.16], [9.8, 6.44, 8.91], [11.59, 4.86, 9.74], [7.96, 7.28, 10.59], [9.67, 5.72, 11.19], [11.57, 4.69, 12.26], [9.73, 5.64, 13.48], [8.02, 7.19, 14.09], [11.61, 4.81, 14.94], [9.82, 6.36, 15.77], [9.85, 3.93, 16.49], [11.62, 5.54, 17.34], [9.84, 7.15, 18.15], [9.84, 4.74, 18.92], [8.05, 6.36, 19.73], [9.84, 7.96, 20.54], [9.84, 5.55, 21.29], [8.05, 7.2, 22.13], [1.16, 2.89, 12.63]]}, "run_times": ["search for forms and paths on the learned potential PET-MAD, 12 runs (108 to 181 atoms): 2 to 440 s each on 8 vCPUs (AMD EPYC, Intel Xeon).", "search for forms and paths on the learned potential PET-MAD (181 atoms): 1,435 s on 16 vCPUs (AMD EPYC).", "force constants on the learned potential PET-MAD, from which DFT's optimiser starts, 6 runs (180 to 181 atoms): 64 to 160 s each on 8 vCPUs (AMD EPYC, Intel Xeon).", "r²SCAN relaxations of forms, paths and saddles in the DFT code, 7 runs (180 to 181 atoms): 15 to 69 s each on one H100.", "r²SCAN single point, with a search for lower electronic states, in the DFT code, 14 runs (108 to 181 atoms): 39 to 91 s each on one H100.", "PBEsol stresses of the perfect crystal, for its lattice, in the DFT code (1 atoms): 4 s on 16 vCPUs (AMD EPYC).", "PBEsol single point, with a search for lower electronic states, in the DFT code, 8 runs (108 to 181 atoms): 23 to 43 s each on one H100.", "RPBE stresses of the perfect crystal, for its lattice, in the DFT code (1 atoms): 5 s on 16 vCPUs (AMD EPYC).", "RPBE single point, with a search for lower electronic states, in the DFT code, 8 runs (108 to 181 atoms): 25 to 44 s each on one H100.", "r²SCAN single point, with a search for lower electronic states, in the DFT code (180 atoms): 82 s on one H200.", "PBEsol single point, with a search for lower electronic states, in the DFT code (180 atoms): 1,444 s on 16 vCPUs (AMD EPYC 9755).", "RPBE single point, with a search for lower electronic states, in the DFT code (180 atoms): 1,179 s on 16 vCPUs (Intel Xeon).", "r²SCAN relaxations of forms, paths and saddles in the DFT code, 5 runs (108 to 109 atoms): 190 to 2,265 s each on 8 vCPUs (AMD EPYC 9755).", "r²SCAN single point, with a search for lower electronic states, in the DFT code (108 atoms): 481 s on 16 vCPUs (AMD EPYC)."]}